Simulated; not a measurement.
{"material": "CaAg2Ge2", "structure_type": "space group I4/mmm", "space_group": "I4/mmm (139)", "method": "Plane-wave PAW DFT, on a perfect, fully ordered crystal. r²SCAN, PBEsol and RPBE each relaxed it at 0 K within its space group, and searched its primitive cell for a lower electronic or magnetic state. Each keeps its own lattice. The main method is r²SCAN, whose lattice and moments any further method takes, with no such search. Spin–orbit coupling is left out unless it's named. The values are thermal means at 295 K over the interpolated bands' Fermi surface, of both spins. ρλ is the resistivity times the mean free path if every state has the same path, and at equal specularity and reflection a lower one usually means that walls and grain boundaries cost less. Its mean is that of the mean conductivity. The ballistic conductance is per area of the named plane. Sheets are counted in the double-zone scheme where the space group sticks bands together. A separate HSE06 run did search for a lower state, and the doubts give its result. These values have no lab check of their own.", "conventional_cell_by_method": {"r²SCAN": {"a_A": 4.3172, "c_A": 10.9248}, "PBEsol": {"a_A": 4.2915, "c_A": 10.7717}, "RPBE": {"a_A": 4.4335, "c_A": 11.0872}}, "primitive_cell_in_r²SCAN": {"vectors_A": [[-2.1586, 2.1586, 5.4624], [2.1586, -2.1586, 5.4624], [2.1586, 2.1586, -5.4624]], "fractional_sites": [["Ca", 0.0, 0.0, 0.0], ["Ag", 0.75, 0.25, 0.5], ["Ag", 0.25, 0.75, 0.5], ["Ge", 0.3904, 0.3904, 0.0], ["Ge", 0.6096, 0.6096, 0.0]]}, "by_method": {"r²SCAN": {"rho_lambda_1e-16_ohm_m2": {"along a": 18.7, "along c": 11.9, "mean": 15.7}, "ballistic_conductance_1e15_S_m2": {"(001)": 0.558, "(100)": 0.422, "(110)": 0.441, "(101)": 0.45, "(111)": 0.445, "mean over all planes": 0.479}, "area_of_both_spins_per_A2": 19.5, "mean_speed_1e5_m_s": 9.35, "states_per_eV_and_atom": 0.268}, "PBEsol": {"rho_lambda_1e-16_ohm_m2": {"along a": 18.0, "along c": 11.4, "mean": 15.1}, "ballistic_conductance_1e15_S_m2": {"(001)": 0.582, "(100)": 0.439, "(110)": 0.456, "(101)": 0.467, "(111)": 0.461, "mean over all planes": 0.497}, "area_of_both_spins_per_A2": 20.2, "mean_speed_1e5_m_s": 9.25, "states_per_eV_and_atom": 0.274}, "RPBE": {"rho_lambda_1e-16_ohm_m2": {"along a": 19.8, "along c": 11.4, "mean": 15.9}, "ballistic_conductance_1e15_S_m2": {"(001)": 0.576, "(100)": 0.408, "(110)": 0.424, "(101)": 0.438, "(111)": 0.429, "mean over all planes": 0.472}, "area_of_both_spins_per_A2": 19.2, "mean_speed_1e5_m_s": 8.84, "states_per_eV_and_atom": 0.3}, "r²SCAN with spin–orbit coupling": {"rho_lambda_1e-16_ohm_m2": {"along a": 18.6, "along c": 11.8, "mean": 15.6}, "ballistic_conductance_1e15_S_m2": {"(001)": 0.56, "(100)": 0.423, "(110)": 0.442, "(101)": 0.451, "(111)": 0.446, "mean over all planes": 0.48}, "area_of_both_spins_per_A2": 19.6, "mean_speed_1e5_m_s": 9.33, "states_per_eV_and_atom": 0.27}, "LAK": {"rho_lambda_1e-16_ohm_m2": {"along a": 18.5, "along c": 12.4, "mean": 15.9}, "ballistic_conductance_1e15_S_m2": {"(001)": 0.539, "(100)": 0.421, "(110)": 0.441, "(101)": 0.447, "(111)": 0.445, "mean over all planes": 0.473}, "area_of_both_spins_per_A2": 19.3, "mean_speed_1e5_m_s": 9.29, "states_per_eV_and_atom": 0.268}, "TASK": {"rho_lambda_1e-16_ohm_m2": {"along a": 18.8, "along c": 12.1, "mean": 15.9}, "ballistic_conductance_1e15_S_m2": {"(001)": 0.55, "(100)": 0.418, "(110)": 0.436, "(101)": 0.445, "(111)": 0.441, "mean over all planes": 0.473}, "area_of_both_spins_per_A2": 19.3, "mean_speed_1e5_m_s": 9.88, "states_per_eV_and_atom": 0.252}, "HSE06": {"rho_lambda_1e-16_ohm_m2": {"along a": 18.6, "along c": 12.0, "mean": 15.7}, "ballistic_conductance_1e15_S_m2": {"(001)": 0.552, "(100)": 0.421, "(110)": 0.442, "(101)": 0.449, "(111)": 0.446, "mean over all planes": 0.477}, "area_of_both_spins_per_A2": 19.4, "mean_speed_1e5_m_s": 10.4, "states_per_eV_and_atom": 0.242}}, "mean_rho_lambda": {"range_across_methods_as_percent_of_their_mean": 5.0, "over_copper's_in_the_same_functional": {"r²SCAN": 2.38, "PBEsol": 2.31, "RPBE": 2.3, "r²SCAN with spin–orbit coupling": 2.37, "LAK": 2.41, "TASK": 2.41, "HSE06": 2.39}}, "sheets_in_r²SCAN_at_0_K_with_at_least_1_percent_of_the_area": [{"copies": 1, "form": "open", "percent_of_the_area": 56.0, "mean_speed_1e5_m_s": 9.25}, {"copies": 1, "form": "open", "percent_of_the_area": 43.0, "mean_speed_1e5_m_s": 9.56}, {"copies": 4, "form": "closed, around holes", "percent_of_the_area": 1.3, "mean_speed_1e5_m_s": 5.62}], "percent_of_the_projected_states_within_0.1_eV_of_the_Fermi_level_in_r²SCAN": {"Ca s": 1, "Ca p": 1, "Ca d": 7, "Ag s": 4, "Ag p": 5, "Ag d": 12, "Ge s": 5, "Ge p": 64}, "notes_on_the_results": {"doubts": ["In HSE06 the program warned of a possible lower state, with a gap or unpaired spins, though true metals can get that warning too. A search of the primitive cell found none."]}, "run_times": ["r²SCAN relaxation of the crystal, with a search for lower electronic states, in the DFT code (5 atoms): 402 s on 32 vCPUs (Intel Xeon).", "PBEsol relaxation of the crystal, with a search for lower electronic states, in the DFT code (5 atoms): 295 s on 32 vCPUs (AMD EPYC 9755).", "RPBE relaxation of the crystal, with a search for lower electronic states, in the DFT code (5 atoms): 362 s on 32 vCPUs (AMD EPYC 9755).", "r²SCAN Fermi surface, in the DFT code (5 atoms): 40 s on 16 vCPUs (Intel Xeon 6975P-C).", "PBEsol Fermi surface, in the DFT code (5 atoms): 17 s on 16 vCPUs (AMD EPYC 9755).", "RPBE Fermi surface, in the DFT code (5 atoms): 28 s on 16 vCPUs (AMD EPYC).", "r²SCAN with spin–orbit coupling Fermi surface, in the DFT code (5 atoms): 65 s on 16 vCPUs (Intel Xeon).", "LAK Fermi surface, in the DFT code (5 atoms): 38 s on 16 vCPUs (Intel Xeon).", "TASK Fermi surface, in the DFT code (5 atoms): 70 s on 16 vCPUs (Intel Xeon).", "HSE06 Fermi surface, in the DFT code (5 atoms): 62 s on 16 vCPUs (Intel Xeon).", "HSE06 Fermi surface after a search for lower electronic states, in the DFT code (5 atoms): 404 s on 16 vCPUs (AMD EPYC 9755)."]}